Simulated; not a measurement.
{"series": "Diffusion of Ni as an interstitial, at charge 0, along grain boundaries of Si (diamond)", "what_changes": "the boundary", "about": "These values are gathered from the members' own records, and the series may have further members that aren't given here. A pair of members is compared in the methods that have both. The methods disagree on it if two put it in opposite orders, each by more than any stated margin, and it's otherwise too close to tell if one is within that margin. Signs are counted likewise. A percentage is null where the mean size is within the margin. Agreement between methods doesn't show that they're right.", "quantities": [{"quantity": "migration barrier in the easiest direction, in eV", "methods_and_checks": ["r²SCAN forms and saddles in the DFT code, from a learned potential's search, with the other methods as single points on those structures, scaled to their own lattices. They're at 0 K, with one defect in a small periodic cell. Each migration barrier counts from the lowest state in its own cell, so a boundary that binds the mover can have a higher one than the crystal and still carry more. A migration barrier leaves out the cost of forming the defect. A charged cell has no correction for its images. DD-PBE0 is a dielectric-dependent hybrid, whose share of exact exchange, 0.085, is one over r²SCAN's electronic permittivity of the host. Too few measurements could be compared to pass or fail our migration barriers in semiconductors. The mean error of r²SCAN was 1.39 eV for 5 activation energies of guests in polycrystalline Si, two of them of one guest (51% of their size, with 4 of ours too low). A dopant's measured one includes the cost of forming the defect that carries it, which a migration barrier doesn't. Counted instead from the dopant on its site, as we did only afterwards, As's two values are 30 and 33% too low."], "members": [{"member": "Σ3 (111)[1-10] symmetric tilt boundary", "r²SCAN": 0.46, "HSE06": 0.4, "DD-PBE0": 0.4, "PBEsol": 0.42}, {"member": "Σ9 (221)[1-10] symmetric tilt boundary", "r²SCAN": 0.33, "HSE06": 0.32, "DD-PBE0": 0.28, "PBEsol": 0.2}, {"member": "Σ5 (310)[001] symmetric tilt boundary", "r²SCAN": 0.5, "HSE06": 0.5, "DD-PBE0": 0.46, "PBEsol": 0.38}, {"member": "Σ5 (210)[001] symmetric tilt boundary", "r²SCAN": 0.39, "HSE06": 0.36, "DD-PBE0": 0.36, "PBEsol": 0.34}, {"member": "Σ3 (112)[1-10] symmetric tilt boundary", "r²SCAN": 0.74, "HSE06": 0.75, "DD-PBE0": 0.7, "PBEsol": 0.59}], "agreement": {"margin": 0.05, "all methods": {"on_each_member's_sign": {"agree": 5, "disagree": 0}, "on_each_pair's_order": {"agree": 6, "disagree": 0, "too_close_to_tell": 4}}, "HSE06 against r²SCAN": {"on_each_member's_sign": {"agree": 5, "disagree": 0}, "on_each_pair's_order": {"agree": 7, "disagree": 0, "too_close_to_tell": 3}, "mean_difference": -0.018, "mean_absolute_difference_as_percent_of_the_mean_size": 4.5, "mean_absolute_difference_in_changes_between_members_as_percent_of_their_mean_size": 18.3}, "DD-PBE0 against r²SCAN": {"on_each_member's_sign": {"agree": 5, "disagree": 0}, "on_each_pair's_order": {"agree": 8, "disagree": 0, "too_close_to_tell": 2}, "mean_difference": -0.044, "mean_absolute_difference_as_percent_of_the_mean_size": 9.1, "mean_absolute_difference_in_changes_between_members_as_percent_of_their_mean_size": 7.5}, "PBEsol against r²SCAN": {"on_each_member's_sign": {"agree": 5, "disagree": 0}, "on_each_pair's_order": {"agree": 8, "disagree": 0, "too_close_to_tell": 2}, "mean_difference": -0.098, "mean_absolute_difference_as_percent_of_the_mean_size": 20.2, "mean_absolute_difference_in_changes_between_members_as_percent_of_their_mean_size": 32.3}}}, {"quantity": "segregation energy of the lowest state, in eV (negative where it's bound)", "methods_and_checks": ["r²SCAN forms and saddles in the DFT code, from a learned potential's search, with the other methods as single points on those structures, scaled to their own lattices. They're at 0 K, with one defect in a small periodic cell. Each migration barrier counts from the lowest state in its own cell, so a boundary that binds the mover can have a higher one than the crystal and still carry more. A migration barrier leaves out the cost of forming the defect. A charged cell has no correction for its images. DD-PBE0 is a dielectric-dependent hybrid, whose share of exact exchange, 0.085, is one over r²SCAN's electronic permittivity of the host. Too few measurements could be compared to pass or fail our migration barriers in semiconductors. The mean error of r²SCAN was 1.39 eV for 5 activation energies of guests in polycrystalline Si, two of them of one guest (51% of their size, with 4 of ours too low). A dopant's measured one includes the cost of forming the defect that carries it, which a migration barrier doesn't. Counted instead from the dopant on its site, as we did only afterwards, As's two values are 30 and 33% too low."], "members": [{"member": "Σ3 (111)[1-10] symmetric tilt boundary", "r²SCAN": -0.34, "HSE06": -0.27, "DD-PBE0": -0.3, "PBEsol": -0.38}, {"member": "Σ9 (221)[1-10] symmetric tilt boundary", "r²SCAN": -0.25, "HSE06": -0.23, "DD-PBE0": -0.22, "PBEsol": -0.21}, {"member": "Σ5 (310)[001] symmetric tilt boundary", "r²SCAN": -0.4, "HSE06": -0.39, "DD-PBE0": -0.39, "PBEsol": -0.36}, {"member": "Σ5 (210)[001] symmetric tilt boundary", "r²SCAN": -0.3, "HSE06": -0.3, "DD-PBE0": -0.3, "PBEsol": -0.3}, {"member": "Σ3 (112)[1-10] symmetric tilt boundary", "r²SCAN": -0.72, "HSE06": -0.71, "DD-PBE0": -0.7, "PBEsol": -0.64}], "agreement": {"margin": 0.05, "all methods": {"on_each_member's_sign": {"agree": 5, "disagree": 0}, "on_each_pair's_order": {"agree": 6, "disagree": 0, "too_close_to_tell": 4}}, "HSE06 against r²SCAN": {"on_each_member's_sign": {"agree": 5, "disagree": 0}, "on_each_pair's_order": {"agree": 7, "disagree": 0, "too_close_to_tell": 3}, "mean_difference": 0.022, "mean_absolute_difference_as_percent_of_the_mean_size": 5.5, "mean_absolute_difference_in_changes_between_members_as_percent_of_their_mean_size": 14.4}, "DD-PBE0 against r²SCAN": {"on_each_member's_sign": {"agree": 5, "disagree": 0}, "on_each_pair's_order": {"agree": 8, "disagree": 0, "too_close_to_tell": 2}, "mean_difference": 0.02, "mean_absolute_difference_as_percent_of_the_mean_size": 5.0, "mean_absolute_difference_in_changes_between_members_as_percent_of_their_mean_size": 9.6}, "PBEsol against r²SCAN": {"on_each_member's_sign": {"agree": 5, "disagree": 0}, "on_each_pair's_order": {"agree": 7, "disagree": 0, "too_close_to_tell": 3}, "mean_difference": 0.024, "mean_absolute_difference_as_percent_of_the_mean_size": 10.0, "mean_absolute_difference_in_changes_between_members_as_percent_of_their_mean_size": 26.9}}}, {"quantity": "migration barrier in the easiest direction less the perfect crystal's, in eV", "methods_and_checks": ["r²SCAN forms and saddles in the DFT code, from a learned potential's search, with the other methods as single points on those structures, scaled to their own lattices. They're at 0 K, with one defect in a small periodic cell. Each migration barrier counts from the lowest state in its own cell, so a boundary that binds the mover can have a higher one than the crystal and still carry more. A migration barrier leaves out the cost of forming the defect. A charged cell has no correction for its images. DD-PBE0 is a dielectric-dependent hybrid, whose share of exact exchange, 0.085, is one over r²SCAN's electronic permittivity of the host. Too few measurements could be compared to pass or fail our migration barriers in semiconductors. The mean error of r²SCAN was 1.39 eV for 5 activation energies of guests in polycrystalline Si, two of them of one guest (51% of their size, with 4 of ours too low). A dopant's measured one includes the cost of forming the defect that carries it, which a migration barrier doesn't. Counted instead from the dopant on its site, as we did only afterwards, As's two values are 30 and 33% too low."], "members": [{"member": "Σ3 (111)[1-10] symmetric tilt boundary", "r²SCAN": 0.34, "HSE06": 0.27, "DD-PBE0": 0.3, "PBEsol": 0.37}, {"member": "Σ9 (221)[1-10] symmetric tilt boundary", "r²SCAN": 0.2, "HSE06": 0.19, "DD-PBE0": 0.18, "PBEsol": 0.16}, {"member": "Σ5 (310)[001] symmetric tilt boundary", "r²SCAN": 0.37, "HSE06": 0.37, "DD-PBE0": 0.35, "PBEsol": 0.33}, {"member": "Σ5 (210)[001] symmetric tilt boundary", "r²SCAN": 0.27, "HSE06": 0.22, "DD-PBE0": 0.26, "PBEsol": 0.29}, {"member": "Σ3 (112)[1-10] symmetric tilt boundary", "r²SCAN": 0.61, "HSE06": 0.61, "DD-PBE0": 0.6, "PBEsol": 0.54}], "agreement": {"margin": 0.05, "all methods": {"on_each_member's_sign": {"agree": 5, "disagree": 0}, "on_each_pair's_order": {"agree": 6, "disagree": 0, "too_close_to_tell": 4}}, "HSE06 against r²SCAN": {"on_each_member's_sign": {"agree": 5, "disagree": 0}, "on_each_pair's_order": {"agree": 7, "disagree": 0, "too_close_to_tell": 3}, "mean_difference": -0.026, "mean_absolute_difference_as_percent_of_the_mean_size": 7.3, "mean_absolute_difference_in_changes_between_members_as_percent_of_their_mean_size": 20.7}, "DD-PBE0 against r²SCAN": {"on_each_member's_sign": {"agree": 5, "disagree": 0}, "on_each_pair's_order": {"agree": 8, "disagree": 0, "too_close_to_tell": 2}, "mean_difference": -0.02, "mean_absolute_difference_as_percent_of_the_mean_size": 5.6, "mean_absolute_difference_in_changes_between_members_as_percent_of_their_mean_size": 7.6}, "PBEsol against r²SCAN": {"on_each_member's_sign": {"agree": 5, "disagree": 0}, "on_each_pair's_order": {"agree": 8, "disagree": 0, "too_close_to_tell": 2}, "mean_difference": -0.02, "mean_absolute_difference_as_percent_of_the_mean_size": 11.2, "mean_absolute_difference_in_changes_between_members_as_percent_of_their_mean_size": 28.3}}}, {"quantity": "activation energy of that mover's dilute flux in the easiest direction less the perfect crystal's, in eV (with the segregation energy counted)", "methods_and_checks": ["r²SCAN forms and saddles in the DFT code, from a learned potential's search, with the other methods as single points on those structures, scaled to their own lattices. They're at 0 K, with one defect in a small periodic cell. Each migration barrier counts from the lowest state in its own cell, so a boundary that binds the mover can have a higher one than the crystal and still carry more. A migration barrier leaves out the cost of forming the defect. A charged cell has no correction for its images. DD-PBE0 is a dielectric-dependent hybrid, whose share of exact exchange, 0.085, is one over r²SCAN's electronic permittivity of the host. Too few measurements could be compared to pass or fail our migration barriers in semiconductors. The mean error of r²SCAN was 1.39 eV for 5 activation energies of guests in polycrystalline Si, two of them of one guest (51% of their size, with 4 of ours too low). A dopant's measured one includes the cost of forming the defect that carries it, which a migration barrier doesn't. Counted instead from the dopant on its site, as we did only afterwards, As's two values are 30 and 33% too low."], "members": [{"member": "Σ3 (111)[1-10] symmetric tilt boundary", "r²SCAN": -0.01, "HSE06": -0.01, "DD-PBE0": -0.01, "PBEsol": -0.01}, {"member": "Σ9 (221)[1-10] symmetric tilt boundary", "r²SCAN": -0.05, "HSE06": -0.04, "DD-PBE0": -0.05, "PBEsol": -0.05}, {"member": "Σ5 (310)[001] symmetric tilt boundary", "r²SCAN": -0.03, "HSE06": -0.03, "DD-PBE0": -0.03, "PBEsol": -0.03}, {"member": "Σ5 (210)[001] symmetric tilt boundary", "r²SCAN": -0.04, "HSE06": -0.08, "DD-PBE0": -0.04, "PBEsol": 0.0}, {"member": "Σ3 (112)[1-10] symmetric tilt boundary", "r²SCAN": -0.11, "HSE06": -0.1, "DD-PBE0": -0.1, "PBEsol": -0.1}], "agreement": {"margin": 0.05, "all methods": {"on_each_member's_sign": {"agree": 1, "disagree": 0, "too_close_to_tell": 4}, "on_each_pair's_order": {"agree": 2, "disagree": 0, "too_close_to_tell": 8}}, "HSE06 against r²SCAN": {"on_each_member's_sign": {"agree": 1, "disagree": 0, "too_close_to_tell": 4}, "on_each_pair's_order": {"agree": 3, "disagree": 0, "too_close_to_tell": 7}, "mean_difference": -0.004, "mean_absolute_difference_as_percent_of_the_mean_size": null, "mean_absolute_difference_in_changes_between_members_as_percent_of_their_mean_size": null}, "DD-PBE0 against r²SCAN": {"on_each_member's_sign": {"agree": 1, "disagree": 0, "too_close_to_tell": 4}, "on_each_pair's_order": {"agree": 3, "disagree": 0, "too_close_to_tell": 7}, "mean_difference": 0.002, "mean_absolute_difference_as_percent_of_the_mean_size": null, "mean_absolute_difference_in_changes_between_members_as_percent_of_their_mean_size": null}, "PBEsol against r²SCAN": {"on_each_member's_sign": {"agree": 1, "disagree": 0, "too_close_to_tell": 4}, "on_each_pair's_order": {"agree": 3, "disagree": 0, "too_close_to_tell": 7}, "mean_difference": 0.01, "mean_absolute_difference_as_percent_of_the_mean_size": null, "mean_absolute_difference_in_changes_between_members_as_percent_of_their_mean_size": null}}}]}